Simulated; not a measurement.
{"formula": "RbSr2SbO5", "space_group": "Immm", "property": "Bader charges", "method": {"name": "r²SCAN, with Bader's analysis of the density", "program": "our DFT code", "known_error": "In our tests on over 100 crystals, our DFT code's and VASP's mean charges of an element differed by 0.01 e in the median, and by about 0.3 e at most, in perchlorates, where our DFT code's match a calculation with all the electrons."}, "notes": ["A Bader charge is not an oxidation state: in a salt it's usually smaller, and in an alloy it also counts how the atoms share the space.", "Our own script averages the atoms' charges, and gives any maximum of the density on a bond between two like atoms of a non-metal or metalloid to those atoms.", "The values leave out spin–orbit coupling.", "The remaining notes are on the crystal's structure and ground state.", "The gap in r²SCAN is typically 20 to 30% too narrow, by our tests."], "values": {"mean_charges_e": {"Rb": 0.83, "Sr": 1.59, "Sb": 3.0, "O": -1.4}, "mean_basin_volumes_Å3": {"Rb": 24.4, "Sr": 17.1, "Sb": 9.0, "O": 15.4}}, "structure": {"cell": {"a": 4.056, "b": 6.274, "c": 11.362}, "sites": [["Rb", "2a", 0, 0, 0], ["Sr", "4j", 0.5, 0, 0.2752], ["Sb", "2c", 0.5, 0.5, 0], ["O", "2d", 0.5, 0, 0.5], ["O", "8l", 0, 0.214, 0.3703]], "relaxed_in": "r²SCAN", "starting_structure": "a guess, made by putting other elements into another crystal's structure, and relaxing or resizing it with learned potentials"}, "ground_state": {"method": "r²SCAN", "program": "our DFT code", "energy_above_hull_meV_per_atom": 0, "magnetic_order": "none"}, "run_times": {"this_property": ["Our DFT code, r²SCAN single point with Bader charges (9 atoms, 300 k-points): 8 s on 4 vCPUs (AMD EPYC)."]}}